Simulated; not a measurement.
{"series": "Adsorption of compounds of Zn on hydroxylated bixbyite In₂O₃(111), with 3.4 bridging OH per nm²", "what_changes": "the ligands", "about": "These values are gathered from the members' own records, and the series may have further members that aren't given here. A pair of members is compared in the methods that have both. The methods disagree on it if two put it in opposite orders, each by more than any stated margin, and it's otherwise too close to tell if one is within that margin. Signs are counted likewise. A percentage is null where the mean size is within the margin. Agreement between methods doesn't show that they're right.", "quantities": [{"quantity": "adsorption energy, in eV", "methods_and_checks": ["Plane-wave PAW DFT, with one adsorbate in a periodic slab's cell. A learned potential proposed the poses, r²SCAN+rVV10 relaxed the best, and the other functionals took its lowest structure, which they relaxed again on metals and left as it was elsewhere, so another form may be lower in them. Each value is for the lowest structure found in which the adsorbate stays whole, counted from the clean slab and the free adsorbate, and is negative for binding. A member that reacted in every start, or in effect in its lowest structure, is missing. Reactions weren't searched for and no barrier was calculated, so a member with no remark on a lower product may be only metastable too. Members can also differ in their cell, as each one's coverage shows, and unlike surfaces in their slab's thickness and in how fully they're ended."], "members": [{"member": "ZnCl2", "note": "0.6 per nm²; Zn bonded to the surface's O at 1.95 Å, hydrogen-bonded, with 1 In–O bond of the slab opened; its class is unchecked against measurements", "r²SCAN+rVV10": -2.48, "rev-vdW-DF2": -1.93, "RPBE-D3": -1.83, "HSE06-D3": -2.6, "ωB97M-V": -2.42}, {"member": "ZnMe2", "note": "0.6 per nm²; Zn bonded to the surface's O at 2.13 Å; the search also met a lower product of a reaction, at -1.19 eV in r²SCAN+rVV10; that product may have a partly filled band, so its energy may depend more than usual on the coverage; its class is unchecked against measurements; its own record has a doubt", "r²SCAN+rVV10": -1.06, "rev-vdW-DF2": -0.7, "RPBE-D3": -0.73, "HSE06-D3": -1.06, "ωB97M-V": -1.02}, {"member": "ZnEt2", "note": "0.6 per nm²; Zn bonded to the surface's O at 2.01 Å, with 1 In–O bond of the slab opened; the search also met a lower product of a reaction, at -1.71 eV in r²SCAN+rVV10; that product may have a partly filled band, so its energy may depend more than usual on the coverage; its class is unchecked against measurements; its own record has a doubt", "r²SCAN+rVV10": -1.21, "rev-vdW-DF2": -0.64, "RPBE-D3": -0.54, "HSE06-D3": -1.22, "ωB97M-V": -1.13}], "agreement": {"margin": 0.05, "all methods": {"on_each_member's_sign": {"agree": 3, "disagree": 0}, "on_each_pair's_order": {"agree": 2, "disagree": 1}}, "rev-vdW-DF2 against r²SCAN+rVV10": {"on_each_member's_sign": {"agree": 3, "disagree": 0}, "on_each_pair's_order": {"agree": 2, "disagree": 1}, "mean_difference": 0.493, "mean_absolute_difference_as_percent_of_the_mean_size": 31.2, "mean_absolute_difference_in_changes_between_members_as_percent_of_their_mean_size": 14.8}, "RPBE-D3 against r²SCAN+rVV10": {"on_each_member's_sign": {"agree": 3, "disagree": 0}, "on_each_pair's_order": {"agree": 2, "disagree": 1}, "mean_difference": 0.55, "mean_absolute_difference_as_percent_of_the_mean_size": 34.7, "mean_absolute_difference_in_changes_between_members_as_percent_of_their_mean_size": 23.9}, "HSE06-D3 against r²SCAN+rVV10": {"on_each_member's_sign": {"agree": 3, "disagree": 0}, "on_each_pair's_order": {"agree": 3, "disagree": 0}, "mean_difference": -0.0433, "mean_absolute_difference_as_percent_of_the_mean_size": 2.7, "mean_absolute_difference_in_changes_between_members_as_percent_of_their_mean_size": 8.5}, "ωB97M-V against r²SCAN+rVV10": {"on_each_member's_sign": {"agree": 3, "disagree": 0}, "on_each_pair's_order": {"agree": 3, "disagree": 0}, "mean_difference": 0.06, "mean_absolute_difference_as_percent_of_the_mean_size": 3.8, "mean_absolute_difference_in_changes_between_members_as_percent_of_their_mean_size": 2.8}}}]}